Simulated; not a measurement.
{"material": "P-62m TaN(11-20) on P4/nmm SrHBr(001)", "family": "metals on semiconductors and insulators", "design": {"substrate": "SrHBr", "film": "TaN", "fit": 1}, "method": "One abrupt interface between two stoichiometric slabs in vacuum, at 0 K, with the film strained to the substrate. Indices are on the axes of each space group's standard setting. Each crystal was relaxed beforehand in r²SCAN+rVV10 in VASP. The learned potential PET-MAD ranked its faces and endings, and with D3 chose the arrangement, and but for magnetic metals and some other magnets set the film's thinning and inner displacements and each slab's far face, which DFT holds as they are. r²SCAN+rVV10 in our DFT code (PAW, 480 eV, dipole correction) relaxed up to 6 Å on each side of the interface, and the same atoms of each slab alone, for up to three pairs of endings. The values are those of the pair with the highest work of separation less the cost of its two cuts, which is the potential's less what the bare slabs gain in DFT. That pair's bare film is then compared, by its shape, with a table, made once beforehand, of the substrates that this library's calculations relaxed for the same cut of its face. Here the most like of them lies clearly above the lowest in a cell that tiles this one, of those with no more paired anions. So the film is also started from that lowest slab, strained to fit, and relaxed and run in the same way as the search's. It ends 0.29 J/m² lower, so the work of separation, the film's bare levels and the dipole are that film's. Band edges are those of the unstrained bulk crystals in HSE06, plus any spin–orbit shift, lined up by the atoms' potentials in each slab's middle, and followed to the interface along any field there. The spin–orbit shifts of SrHBr are from r²SCAN in VASP.", "check_against_measurements": {"summary": "The barriers were compared with published measurements on 249 pairs, whatever face was measured and with a pair's two barriers related by its measured gap, and were 0.45 eV off for electrons and 0.53 for holes (root mean square), with the largest misses on wide gaps. Their differences between two substrates under one metal beat predicting none, though for electrons only narrowly without the gaps of over 5 eV, but those between two metals on one substrate didn't: they were 0.44 eV off against 0.38, though 70% of those measured at 0.2 eV or more had the right sign. The works were compared with those of 62 pairs, mostly from liquid drops on ceramics or glass and then raised by 28% (the median by which the solid metals' calculated surface energies exceed their liquids' measured surface tensions), and were 0.76 J/m² too high on average, most of all on nitrides, SiC and diamond, and their differences were worse than predicting none (1.04 against 0.54 J/m²). The dipole is unchecked. Where two metals' barriers were calculated to differ by 0.65 eV or more, the measured difference was typically a third of that, so a ranking of metals is the calculation's, and may not hold in real contacts. The 25 electron barriers that were calculated at 0.6 eV or less, with 1.5 eV or more for holes, were 0.5 eV too low on average. About a fifth of the library was added after this comparison: most of its magnets, ordered alloys and semimetals, every crystal of over 24 atoms, and those with Pr, Nd or a noble gas. Eleven electron barriers with those metals, seven of them Cr's, were then 0.77 eV off, or 0.43 without Cr on BN, which was 2.2 eV too low. Three more were stopped unfinished.", "properties": {"electron barrier": {"bar": "missed, with an error in a change of substrate of 0.63 eV, against a bar of 0.40 and 1.31 for predicting no change", "least_change_taken_as_resolved": "0.65 eV"}, "hole barrier": {"bar": "missed, with an error in a change of substrate of 0.80 eV, against a bar of 0.40 and 1.71 for predicting no change", "least_change_taken_as_resolved": "0.8 eV"}}, "failed": {"a barrier's change between two metals on one substrate": "an error of 0.44 eV, against a bar of 0.40 and 0.38 for predicting no change", "work of separation": "an error in a change of 1.04 J/m², against a bar of 0.45 and 0.54 for predicting no change"}}, "known_limit": "Against measurements of liquid metals on crystals with a gap, this method's works of separation did worse than predicting no change. They are those of ideal, clean faces, and can be many times the measured ones, above all on diamond, SiC and nitrides.", "warnings": ["Nothing tests how far the two crystals would react in time, or whether this interface could be grown. Other faces, endings or oxygen contents can give very different values."], "caution": "Some of these results are doubtful; see the notes after them.", "substrate": {"formula": "SrHBr", "space_group": "P4/nmm", "lattice_lengths_A": [4.213, 4.213, 7.243], "face": "(001)", "cells_in_the_ending": 1, "outer_planes_before_relaxing": "Br, Sr at 1.2 Å, H₂ at 2.5 Å", "on_the_relaxed_bare_face": "each element's outermost atom lies at a depth of 0.0 Å for Br, 1.3 Å for Sr and 2.6 Å for H", "hse06_gap_eV": 4.78, "r2scan_rvv10_gap_without_spin_orbit_coupling_eV": 4.16, "spin_orbit_coupling_included": true, "bare_ionisation_energy_eV": 6.97, "bare_electron_affinity_eV": 2.19}, "film": {"formula": "TaN", "space_group": "P-62m", "lattice_lengths_A": [5.193, 5.193, 2.905], "face": "(11-20)", "cells_in_the_ending": 1, "outer_planes_before_relaxing": "N₂, N at 0.5 Å, Ta₃ at 1.0 Å, N₂ at 2.6 Å", "on_the_relaxed_bare_face": "each element's outermost atom lies at a depth of 0.0 Å for N and 0.6 Å for Ta", "note": "The lattice lengths are the unstrained crystal's, and the bare levels the strained film's.", "bare_work_function_eV": 5.13}, "fit": "2 cells of TaN(11-20) on 3 of SrHBr(001), with [0001] along [110], in 53.3 Å² and 114 atoms; the film is strained by +2.5% and −0.6% in the plane and −0.2% along its normal", "values": {"electron_barrier_eV": null, "hole_barrier_eV": null, "work_of_separation_J_per_m2": null, "shortest_distance_across_A": 3.35, "interface_dipole_eV": null}, "standard_errors": {}, "definitions": {"electron_barrier_eV": "The substrate's conduction edge less the Fermi level.", "hole_barrier_eV": "The Fermi level less the substrate's valence edge.", "work_of_separation_J_per_m2": "The energy to part the interface into two relaxed slabs, with the film still strained.", "shortest_distance_across_A": "The shortest distance between an atom of the substrate and one of the film.", "interface_dipole_eV": "How far joining raises the film's levels against the substrate's, from where a common vacuum level puts them."}, "search": ["SrHBr ends, before relaxing and in one cell of its face, in Br, Sr at 1.2 Å, H₂ at 2.5 Å", "TaN ends, before relaxing and in one cell of its face, in N₂, N at 0.5 Å, Ta₃ at 1.0 Å, N₂ at 2.6 Å"], "other_endings": [], "bonding": "shortest distance across 3.35 Å (N–Br, the film's atom first); contacts within 1.17 times their covalent radii and 0.7 Å of both atoms' shortest: none", "structure": {"cell_A": [[4.213, 4.213, 0.0], [-8.426, 4.213, 0.0], [0.0, 0.0, 48.0]], "symbols": "Br Sr H H Sr Br Br Sr H H Sr Br Br Sr H H Sr Br Br Sr H H Sr Br Br Sr H H Sr Br Br Sr H H Sr Br Br Sr H H Sr Br Br Sr H H Sr Br Br Sr H H Sr Br Ta Ta Ta N N N Ta Ta Ta N N N Ta Ta Ta N N N Ta Ta Ta N N N Ta Ta Ta N N N Ta Ta Ta N N N Ta Ta Ta N N N Ta Ta Ta N N N Ta Ta Ta N N N Ta Ta Ta N N N", "substrate_atoms": 54, "positions_from_the_learned_potential_A": [[-2.11, 4.22, 7.25], [-4.21, 6.32, 8.52], [-4.21, 4.22, 9.86], [-2.11, 6.32, 9.86], [-2.11, 4.22, 11.21], [-4.21, 6.32, 12.39], [-2.11, 4.21, 14.58], [-4.21, 6.32, 15.74], [-4.21, 4.21, 17.11], [-2.11, 6.32, 17.11], [-2.11, 4.21, 18.47], [-4.21, 6.32, 19.63], [-2.11, 4.21, 21.82], [-4.21, 6.32, 23.04], [-4.23, 4.21, 24.34], [-2.11, 6.34, 24.35], [-2.12, 4.23, 25.69], [-4.22, 6.32, 26.75], [-6.32, 4.22, 7.25], [0.0, 2.11, 8.52], [0.0, 0.0, 9.86], [2.1, 2.11, 9.86], [-6.33, 4.22, 11.21], [0.0, 2.11, 12.39], [-6.32, 4.21, 14.58], [0.0, 2.11, 15.74], [0.0, 0.0, 17.11], [2.11, 2.11, 17.11], [-6.32, 4.21, 18.47], [0.0, 2.11, 19.63], [-6.32, 4.21, 21.82], [0.0, 2.11, 23.04], [-8.41, 4.21, 24.34], [-6.32, 6.3, 24.34], [-6.32, 4.21, 25.76], [-0.06, 2.17, 26.74], [2.11, 4.22, 7.25], [-4.21, 2.11, 8.52], [0.0, 4.22, 9.86], [-2.11, 2.11, 9.86], [2.1, 4.22, 11.21], [-0.0, 6.32, 12.39], [2.11, 4.21, 14.58], [-0.0, 6.32, 15.74], [0.0, 4.21, 17.11], [-2.11, 2.11, 17.11], [2.11, 4.21, 18.47], [-0.0, 6.32, 19.63], [2.11, 4.21, 21.82], [-4.22, 2.11, 23.03], [-0.0, 4.21, 24.31], [-2.11, 2.11, 24.31], [2.12, 4.2, 25.68], [0.06, 6.25, 26.75], [-3.18, 7.37, 40.75], [-0.04, 2.13, 40.35], [-2.11, 4.2, 40.35], [-0.02, 4.22, 40.53], [2.02, 2.17, 39.57], [-2.06, 6.26, 39.56], [-0.02, 4.22, 38.13], [-3.19, 5.28, 37.97], [1.04, 1.05, 37.97], [-3.18, 7.38, 37.41], [-1.23, 5.42, 37.01], [1.19, 3.01, 37.01], [-3.18, 7.38, 35.42], [-0.02, 2.11, 35.41], [-2.13, 4.22, 35.41], [-0.02, 4.22, 34.86], [1.91, 2.28, 34.39], [-1.94, 6.16, 34.39], [-0.01, 4.22, 32.77], [-3.18, 5.28, 32.84], [-7.38, 5.25, 32.84], [-3.18, 7.37, 32.22], [-1.29, 5.5, 31.86], [1.26, 2.93, 31.86], [-3.17, 7.39, 30.19], [0.04, 2.05, 30.23], [-2.17, 4.27, 30.26], [-0.02, 4.22, 29.96], [1.9, 2.32, 29.34], [-1.94, 6.11, 29.35], [-5.28, 5.27, 40.75], [2.07, 4.24, 40.35], [-0.01, 6.31, 40.35], [-2.13, 2.11, 40.53], [-0.08, 0.07, 39.57], [-4.17, 4.15, 39.56], [-2.13, 2.11, 38.13], [-5.29, 3.17, 37.97], [3.15, 3.16, 37.97], [-5.29, 5.27, 37.41], [-3.33, 3.32, 37.01], [-0.92, 0.9, 37.01], [-5.28, 5.27, 35.42], [2.09, 4.21, 35.41], [-0.02, 6.32, 35.41], [-2.12, 2.11, 34.86], [-0.2, 0.17, 34.39], [-4.05, 4.05, 34.39], [-2.12, 2.11, 32.77], [-5.29, 3.18, 32.84], [-5.28, 7.36, 32.84], [-5.28, 5.27, 32.22], [-3.41, 3.39, 31.86], [-0.84, 0.83, 31.86], [-5.28, 5.27, 30.19], [2.14, 4.17, 30.26], [-4.28, 2.17, 30.24], [-2.12, 2.11, 29.96], [-0.23, 0.19, 29.34], [-4.02, 4.04, 29.35]], "relaxed_positions_A": [[-2.11, 4.22, 7.25], [-4.21, 6.32, 8.52], [-4.21, 4.22, 9.86], [-2.11, 6.32, 9.86], [-2.11, 4.22, 11.21], [-4.21, 6.32, 12.39], [-2.11, 4.21, 14.58], [-4.21, 6.32, 15.74], [-4.21, 4.21, 17.11], [-2.11, 6.32, 17.11], [-2.11, 4.21, 18.47], [-4.21, 6.32, 19.63], [-2.11, 4.21, 21.82], [-4.21, 6.32, 22.97], [-4.22, 4.21, 24.31], [-2.1, 6.33, 24.31], [-2.11, 4.22, 25.63], [-4.22, 6.32, 26.83], [-6.32, 4.22, 7.25], [0.0, 2.11, 8.52], [0.0, 0.0, 9.86], [2.1, 2.11, 9.86], [-6.33, 4.22, 11.21], [0.0, 2.11, 12.39], [-6.32, 4.21, 14.58], [0.0, 2.11, 15.74], [0.0, 0.0, 17.11], [2.11, 2.11, 17.11], [-6.32, 4.21, 18.47], [0.0, 2.11, 19.63], [-6.32, 4.21, 21.82], [-0.0, 2.11, 22.97], [-8.42, 4.22, 24.31], [-6.33, 6.31, 24.31], [-6.32, 4.21, 25.66], [-0.05, 2.16, 26.83], [2.11, 4.22, 7.25], [-4.21, 2.11, 8.52], [0.0, 4.22, 9.86], [-2.11, 2.11, 9.86], [2.1, 4.22, 11.21], [0.0, 6.32, 12.39], [2.11, 4.21, 14.58], [0.0, 6.32, 15.74], [0.0, 4.21, 17.11], [-2.11, 2.11, 17.11], [2.11, 4.21, 18.47], [0.0, 6.32, 19.63], [2.11, 4.21, 21.82], [-4.21, 2.11, 22.97], [-0.0, 4.21, 24.29], [-2.11, 2.11, 24.29], [2.11, 4.21, 25.63], [0.05, 6.27, 26.83], [-3.17, 7.37, 40.93], [-0.03, 2.13, 40.53], [-2.11, 4.2, 40.53], [-0.01, 4.22, 40.71], [2.03, 2.17, 39.74], [-2.06, 6.26, 39.73], [-0.01, 4.22, 38.31], [-3.18, 5.28, 38.14], [1.05, 1.05, 38.15], [-3.17, 7.38, 37.59], [-1.22, 5.42, 37.19], [1.19, 3.01, 37.19], [-3.17, 7.38, 35.6], [-0.01, 2.11, 35.58], [-2.12, 4.22, 35.59], [-0.01, 4.21, 35.04], [1.91, 2.27, 34.57], [-1.94, 6.16, 34.57], [-0.01, 4.22, 32.99], [-3.16, 5.27, 33.0], [-7.39, 5.27, 33.0], [-3.17, 7.38, 32.45], [-1.25, 5.46, 32.0], [1.22, 2.97, 32.0], [-3.17, 7.37, 30.4], [0.02, 2.08, 30.32], [-2.15, 4.25, 30.35], [-0.01, 4.22, 29.9], [1.93, 2.29, 29.52], [-1.95, 6.14, 29.52], [-5.28, 5.27, 40.93], [2.08, 4.24, 40.53], [0.0, 6.31, 40.53], [-2.12, 2.11, 40.71], [-0.08, 0.07, 39.74], [-4.16, 4.15, 39.73], [-2.12, 2.11, 38.31], [-5.29, 3.17, 38.14], [3.15, 3.16, 38.15], [-5.28, 5.27, 37.59], [-3.33, 3.32, 37.19], [-0.91, 0.9, 37.19], [-5.28, 5.27, 35.6], [2.1, 4.21, 35.58], [-0.01, 6.32, 35.59], [-2.12, 2.11, 35.04], [-0.19, 0.17, 34.57], [-4.04, 4.05, 34.57], [-2.12, 2.11, 32.99], [-5.27, 3.16, 33.0], [-5.28, 7.38, 33.0], [-5.28, 5.27, 32.45], [-3.36, 3.35, 32.0], [-0.87, 0.87, 32.0], [-5.27, 5.27, 30.4], [2.13, 4.19, 30.35], [-4.25, 2.14, 30.32], [-2.12, 2.11, 29.9], [-0.19, 0.17, 29.52], [-4.04, 4.05, 29.52]], "largest_force_eV_per_A": 0.058}, "notes_on_the_results": {"warnings": ["Alone, the slab of TaN has rearranged, moving an atom of Ta by 1.5 Å. Its bare levels are that slab's, and the work is measured against it.", "The joined cell is the search's own, and wasn't started again from the lower bare film, so it may not be the lowest. A lower one would have a higher work, and could have another line-up and dipole.", "The comparison with measurements had each search's own bare slabs and joined cell, so it doesn't test a work that is found this way."], "why_null": "Values of work_of_separation_J_per_m2, electron_barrier_eV, hole_barrier_eV and interface_dipole_eV that aren't known to be sound are left out."}, "run_times": ["structure search with the learned potential PET-MAD and D3 (114 atoms): 170 s on 16 vCPUs (AMD EPYC).", "r²SCAN+rVV10 potentials and edges of a bulk crystal in our DFT code (6 atoms): 4 s on 16 vCPUs (AMD EPYC).", "HSE06 band edges of a bulk crystal in our DFT code (6 atoms): 7 s on 16 vCPUs (AMD EPYC).", "r²SCAN+rVV10 relaxation of a slab in our DFT code, 3 runs (54 to 114 atoms): 28 to 348 s each on 16 vCPUs (AMD EPYC).", "r²SCAN+rVV10 single point of a slab in our DFT code, 3 runs (54 to 114 atoms): 54 to 182 s each on 16 vCPUs (AMD EPYC).", "r²SCAN+rVV10 relaxation of the film that starts from the table's slab in our DFT code (60 atoms): 85 s on 16 vCPUs (Intel Xeon).", "r²SCAN+rVV10 single point of the film that starts from the table's slab in our DFT code (60 atoms): 42 s on 16 vCPUs (Intel Xeon).", "HSE06 band edges of SrHBr, at listed points and over the zone, in our DFT code (6 atoms): 11 s on 16 vCPUs (AMD EPYC)."]}